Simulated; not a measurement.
{"subject": "Diffusion of As along the Σ9 (221)[1-10] symmetric tilt boundary of Cu (fcc)", "series": ["Solutes and the host's own atoms diffusing along the Σ9 (221)[1-10] symmetric tilt boundary of Cu (fcc), in which the moving element changes", "Diffusion of As along grain boundaries of Cu (fcc), in which the boundary changes", "Diffusion of As along the Σ9 (221)[1-10] symmetric tilt boundary of metals, in which the host changes"], "method": "Plane-wave PAW r²SCAN, at a cutoff of 450 eV, with no spin–orbit coupling, zero-point energy, tunnelling or entropy. The periodic cell has 160 sites and one defect, 9.1 Å from its images. Its size is fixed, as are the atoms at its second boundary, 12.2 Å away. The perfect crystal's cell has 108 sites, and meshes that are about as dense. A learned potential proposed the defect's forms and the hops between them, some of several atoms at once, within about 4.5 Å of the boundary. An optimiser of ours then relaxed on r²SCAN's forces the forms that might be lowest, and the forms and saddles of the lowest routes, aiming at 0.03 eV/Å, on 5 k-points and with a Gaussian smearing of 0.25 eV. Those runs had no spin. It passed by those of the host's hops that the potential, corrected by the case's DFT results, put about 0.3 eV or more under their route's top. Hops in which atoms pass from site to site in a ring round the cell were left out. Each relaxed hop was traced from end to end, in steps that move no atom by more than about 1 Å, so a short one may have no points but its ends and its top. No frequencies were calculated. Each energy is a single point on 31 k-points, with a search for lower electronic states, extrapolated from a smearing of 0.15 eV. There the program solves a few k-points and interpolates to the rest, and the search's trials take a coarser mesh. The other methods are such single points on r²SCAN's deciding structures, on 31 k-points, scaled to their own volume of Cu: PBEsol (360 eV, lengths × 0.9964) and RPBE (360 eV, lengths × 1.0269). Lengths, charges and moments are r²SCAN's. A route is a chain of hops that carries As on without end, at least partly along the named direction, and its migration barrier is its highest point over that defect's lowest form. A guest and its vacancy or extra atom travel together, within about half the cell's width, so routes on which they part are left out. Each activation energy counts from the lowest state in its own cell, so where the boundary binds the mover it can have a higher one than the crystal and still carry more. An activation energy adds the cost of forming that defect from the lowest state of As in the same cell, with the host's atoms taken from or given to the perfect crystal.", "known_errors": "In random cases without a gap, a second search, twice as hard and on another potential, changed the easiest direction's value by 0.03 eV on average (2% of the mean value), and by over 0.1 eV in 4 of 32, and the other direction's by 0.02 eV on average (1% of the mean value), and by over 0.1 eV in 3 of 32. In tests, mostly of metals' grain boundaries, a new search in a cell of about twice the area changed the easiest direction's value by 0.15 eV on average (8% of the mean value), and by over 0.1 eV in 7 of 12, and the other direction's by 0.13 eV on average (6% of the mean value), and by over 0.1 eV in 3 of 11. One ordered boundary or interface at 0 K isn't a real one, which is more disordered and has many routes.", "lab_check": "This sort missed its lab check, of activation energies in metals. Differences between guests in one metal were off by 0.41 eV, or 148% of their measured size. Differences between metals' self-diffusion were off by 0.50 eV, or 54% of their measured size. Most guests' measurements are of the triple product, which includes segregation, and were compared with the route's top over the guest in the perfect crystal. The median of three of our higher-energy boundaries stood for a polycrystal. Each was taken in its easiest direction, though a real polycrystal needs the harder ones too.", "clean_boundary": {"method": "r²SCAN", "crystal": "fcc", "sigma": 9, "disorientation_deg": 38.94, "energy_J_m2": 0.876, "excess_volume_A": 0.25, "work_of_separation_J_m2": 2.66, "roomiest_hole_radius_A": 1.96, "roomiest_hole_radius_in_the_bulk_A": 1.79, "repeat_in_coincidence_cells": 1, "found_by": "A search of 1,177 trials on interatomic potentials, ranked by the learned PET-MAD, varied the grains' slide, the boundary's number of atoms and its repeat, at the crystal's composition. r²SCAN relaxed the lowest candidates, and this is the lowest of those that ended soundly, or the simplest that ties with it."}, "in_the_perfect_crystal": [{"defect": "As on a site", "searched": {"PET-MAD": {"starts": 5, "forms": 1}, "r²SCAN": {"forms": 1}}, "forms": [{"form": "A", "As": {"neighbours_A": {"Cu": [2.56, 2.57, 2.57, 2.57, 2.57, 2.57, 2.57, 2.57, 2.57, 2.57, 2.57, 2.57]}, "next_atom_beyond_those_A": 3.6, "Voronoi_volume_A3": 12.0, "from_the_nearest_Cu_site_A": 0.0, "Bader_charge_e": -0.37}, "over_the_lowest_form_eV": {"r²SCAN": 0.0}}], "lowest_form_over_the_lowest_state_of_As_here_eV": {"r²SCAN": 0.0, "PBEsol": 0.0, "RPBE": 0.0}}, {"defect": "As in place of Cu, with one Cu vacancy", "searched": {"PET-MAD": {"starts": 20, "forms": 5, "paths": 10}, "r²SCAN": {"forms": 1, "paths": 2, "further_tops_looked_at": 1}}, "forms": [{"form": "A", "As": {"neighbours_A": {"Cu": [2.51, 2.51, 2.51, 2.51, 2.56, 2.56, 2.6, 2.6, 2.6, 2.6, 2.61]}, "next_atom_beyond_those_A": 3.53, "Voronoi_volume_A3": 12.9, "from_the_nearest_Cu_site_A": 0.09, "Bader_charge_e": -0.37}, "emptiest_Cu_site_before_it_was_emptied": {"neighbours_A": {"Cu": [2.53, 2.53, 2.53, 2.53, 2.53, 2.53, 2.53, 2.53, 2.53, 2.53, 2.53, 2.53]}, "next_atom_beyond_those_A": 3.58, "Voronoi_volume_A3": 11.4}, "nearest_atom_to_that_site_now_A": 2.44, "As_to_that_A": 2.44, "over_the_lowest_form_eV": {"r²SCAN": 0.0}}], "lowest_form_over_the_lowest_state_of_As_here_eV": {"r²SCAN": 0.84, "PBEsol": 0.96, "RPBE": 0.75}, "main_hops": [{"hop": 1, "between_forms": ["A", "A"], "atoms_that_move_A": [["As", 2.36]], "As_at_the_top": {"neighbours_A": {"Cu": [2.33, 2.33, 2.34, 2.34, 2.77, 2.77, 2.77, 2.78]}, "next_atom_beyond_those_A": 3.34, "Voronoi_volume_A3": 14.7, "Bader_charge_e": -0.25}, "top_over_its_two_ends_eV": {"r²SCAN": [0.58, 0.58]}, "top_over_the_lowest_form_eV": {"r²SCAN": 0.58}}, {"hop": 2, "between_forms": ["A", "A"], "atoms_that_move_A": [["Cu", 2.52]], "Cu_at_the_top": {"neighbours_A": {"Cu": [2.32, 2.35, 2.36, 2.69, 2.7, 2.79, 2.79], "As": [2.33]}, "next_atom_beyond_those_A": 3.29, "Voronoi_volume_A3": 14.6, "Bader_charge_e": 0.12}, "top_over_its_two_ends_eV": {"r²SCAN": [0.8, 0.8]}, "top_over_the_lowest_form_eV": {"r²SCAN": 0.8}}], "lowest_route_in_any_direction": {"hops_in_a_repeat": 4, "repeat_A": 2.53, "highest_hop": 2, "migration_barrier_eV": {"r²SCAN": 0.8, "PBEsol": 0.82, "RPBE": 0.68}}}, {"defect": "As as an interstitial, or on a site beside an interstitial Cu atom", "not_calculated": "The learned potential put this defect's forms, and any routes that it found, over 1 eV above another's."}], "at_the_boundary": [{"defect": "As on a site", "searched": {"PET-MAD": {"starts": 23, "forms": 7}, "r²SCAN": {"forms": 1}}, "forms": [{"form": "A", "As": {"height_A": 0.53, "neighbours_A": {"Cu": [2.39, 2.46, 2.46, 2.5, 2.51, 2.52, 2.52, 2.53, 2.58, 2.58]}, "next_atom_beyond_those_A": 3.49, "Voronoi_volume_A3": 12.2, "from_the_nearest_Cu_site_A": 0.04, "Bader_charge_e": -0.42}, "over_the_lowest_form_eV": {"r²SCAN": 0.0}}], "lowest_form_over_the_lowest_state_of_As_here_eV": {"r²SCAN": 0.0, "PBEsol": 0.0, "RPBE": 0.0}}, {"defect": "As in place of Cu, with one Cu vacancy", "searched": {"PET-MAD": {"starts": 178, "forms": 149, "paths": 178}, "r²SCAN": {"forms": 10, "paths": 8, "further_tops_looked_at": 8}}, "forms": [{"form": "A", "As": {"height_A": 0.53, "neighbours_A": {"Cu": [2.36, 2.4, 2.45, 2.46, 2.46, 2.47, 2.51, 2.52, 2.58]}, "next_atom_beyond_those_A": 3.14, "Voronoi_volume_A3": 12.3, "from_the_nearest_Cu_site_A": 0.04, "Bader_charge_e": -0.43}, "emptiest_Cu_site_before_it_was_emptied": {"height_A": 0.54, "neighbours_A": {"Cu": [2.36, 2.45, 2.46, 2.46, 2.47, 2.47, 2.49, 2.49, 2.53, 2.53]}, "next_atom_beyond_those_A": 3.46, "Voronoi_volume_A3": 11.7}, "nearest_atom_to_that_site_now_A": 1.65, "As_to_that_A": 2.55, "host_atoms_well_off_their_sites": 1, "over_the_lowest_form_eV": {"r²SCAN": 0.0}}, {"form": "B", "As": {"height_A": 0.52, "neighbours_A": {"Cu": [2.39, 2.43, 2.45, 2.46, 2.47, 2.52, 2.52, 2.57, 2.65]}, "next_atom_beyond_those_A": 3.47, "Voronoi_volume_A3": 13.3, "from_the_nearest_Cu_site_A": 0.2, "Bader_charge_e": -0.4}, "emptiest_Cu_site_before_it_was_emptied": {"height_A": 1.05, "neighbours_A": {"Cu": [2.36, 2.46, 2.46, 2.5, 2.53, 2.53, 2.53, 2.53, 2.56, 2.56]}, "next_atom_beyond_those_A": 3.07, "Voronoi_volume_A3": 12.4}, "nearest_atom_to_that_site_now_A": 2.09, "As_to_that_A": 2.28, "over_the_lowest_form_eV": {"r²SCAN": 0.09}}, {"form": "C", "As": {"height_A": 0.09, "neighbours_A": {"Cu": [2.58, 2.58, 2.59, 2.59, 2.67, 2.68, 2.74, 2.75, 2.77, 2.92, 2.96]}, "next_atom_beyond_those_A": 3.29, "Voronoi_volume_A3": 15.2, "from_the_nearest_Cu_site_A": 1.06, "Bader_charge_e": -0.29}, "emptiest_Cu_site_before_it_was_emptied": {"height_A": 0.54, "neighbours_A": {"Cu": [2.36, 2.45, 2.46, 2.46, 2.47, 2.47, 2.49, 2.49, 2.53, 2.53]}, "next_atom_beyond_those_A": 3.46, "Voronoi_volume_A3": 11.7}, "nearest_atom_to_that_site_now_A": 1.45, "As_to_that_A": 1.45, "over_the_lowest_form_eV": {"r²SCAN": 0.16}}, {"form": "D", "As": {"height_A": 1.06, "neighbours_A": {"Cu": [2.42, 2.48, 2.5, 2.52, 2.54, 2.57, 2.58, 2.59, 2.6, 2.61]}, "next_atom_beyond_those_A": 3.12, "Voronoi_volume_A3": 12.9, "from_the_nearest_Cu_site_A": 0.05, "Bader_charge_e": -0.33}, "emptiest_Cu_site_before_it_was_emptied": {"height_A": 0.54, "neighbours_A": {"Cu": [2.36, 2.45, 2.46, 2.46, 2.47, 2.47, 2.49, 2.49, 2.53, 2.53]}, "next_atom_beyond_those_A": 3.46, "Voronoi_volume_A3": 11.7}, "nearest_atom_to_that_site_now_A": 1.56, "As_to_that_A": 4.3, "host_atoms_well_off_their_sites": 1, "over_the_lowest_form_eV": {"r²SCAN": 0.43}}], "lowest_form_over_the_lowest_state_of_As_here_eV": {"r²SCAN": 0.48, "PBEsol": 0.51, "RPBE": 0.4}, "main_hops": [{"hop": 1, "between_forms": ["A", "B"], "atoms_that_move_A": [["Cu", 2.3], ["Cu", 0.82]], "Cu_at_the_top": {"height_A": 0.26, "neighbours_A": {"Cu": [2.31, 2.41, 2.54, 2.56, 2.65, 2.74, 2.74, 2.92], "As": [2.44]}, "next_atom_beyond_those_A": 3.01, "Voronoi_volume_A3": 14.0, "Bader_charge_e": 0.09}, "top_over_its_two_ends_eV": {"r²SCAN": [0.31, 0.22]}, "top_over_the_lowest_form_eV": {"r²SCAN": 0.31}}, {"hop": 2, "between_forms": ["A", "A"], "atoms_that_move_A": [["As", 2.56], ["Cu", 0.87], ["Cu", 0.87]], "As_at_the_top": {"height_A": 0.59, "neighbours_A": {"Cu": [2.27, 2.29, 2.34, 2.46, 2.46, 2.64, 2.64]}, "next_atom_beyond_those_A": 3.2, "Voronoi_volume_A3": 13.8, "Bader_charge_e": -0.36}, "top_over_its_two_ends_eV": {"r²SCAN": [0.39, 0.39]}, "top_over_the_lowest_form_eV": {"r²SCAN": 0.39}}, {"hop": 3, "between_forms": ["B", "B"], "atoms_that_move_A": [["Cu", 2.49]], "Cu_at_the_top": {"height_A": 1.04, "neighbours_A": {"As": [2.33], "Cu": [2.34, 2.39, 2.43, 2.43, 2.66, 2.67]}, "next_atom_beyond_those_A": 3.25, "Voronoi_volume_A3": 14.6, "Bader_charge_e": 0.09}, "top_over_its_two_ends_eV": {"r²SCAN": [0.32, 0.32]}, "top_over_the_lowest_form_eV": {"r²SCAN": 0.41}}, {"hop": 4, "between_forms": ["one that isn't listed", "D"], "atoms_that_move_A": [["Cu", 2.2], ["Cu", 2.03], ["Cu", 1.62]], "Cu_at_the_top": {"height_A": 0.48, "neighbours_A": {"Cu": [2.34, 2.42, 2.42, 2.43, 2.45, 2.56, 2.71, 2.77, 2.89, 2.97]}, "next_atom_beyond_those_A": 3.14, "Voronoi_volume_A3": 13.4, "Bader_charge_e": 0.01}, "top_over_the_lowest_form_eV": {"r²SCAN": 0.64}}, {"hop": 5, "between_forms": ["D", "C"], "atoms_that_move_A": [["Cu", 2.29], ["Cu", 1.59], ["As", 1.07]], "As_at_the_top": {"height_A": 0.26, "neighbours_A": {"Cu": [2.46, 2.54, 2.55, 2.61, 2.61, 2.65, 2.68, 2.69, 2.7, 2.76]}, "next_atom_beyond_those_A": 3.17, "Voronoi_volume_A3": 13.9, "Bader_charge_e": -0.3}, "top_over_its_two_ends_eV": {"r²SCAN": [0.26, 0.53]}, "top_over_the_lowest_form_eV": {"r²SCAN": 0.69}}], "lowest_route_along_[1-10]": {"hops_in_a_repeat": 4, "repeat_A": {"[1-10]": 2.53, "[11-4]": 0.0}, "highest_hop": 3, "migration_barrier_eV": {"r²SCAN": 0.41, "PBEsol": 0.49, "RPBE": 0.36}}, "lowest_route_along_[11-4]": {"hops_in_a_repeat": 20, "repeat_A": {"[1-10]": 2.53, "[11-4]": 7.59}, "highest_hop": 5, "migration_barrier_eV": {"r²SCAN": 0.69, "PBEsol": 0.59, "RPBE": 0.56}}}, {"defect": "As as an interstitial, or on a site beside an interstitial Cu atom", "searched": {"PET-MAD": {"starts": 151, "forms": 52, "paths": 1516}, "r²SCAN": {"forms": 11, "paths": 9, "further_tops_looked_at": 18}}, "forms": [{"form": "A", "As": {"height_A": 0.54, "neighbours_A": {"Cu": [2.39, 2.46, 2.46, 2.51, 2.51, 2.53, 2.53, 2.56, 2.57, 2.6]}, "next_atom_beyond_those_A": 3.48, "Voronoi_volume_A3": 12.3, "from_the_nearest_Cu_site_A": 0.06, "Bader_charge_e": -0.42}, "Cu_atom_farthest_off_a_site": {"height_A": 0.48, "neighbours_A": {"Cu": [2.23, 2.24, 2.3, 2.3, 2.33, 2.34, 2.4, 2.42]}, "next_atom_beyond_those_A": 2.89, "Voronoi_volume_A3": 10.6, "from_the_nearest_Cu_site_A": 1.85}, "As_to_that_A": 4.45, "host_atoms_well_off_their_sites": 1, "over_the_lowest_form_eV": {"r²SCAN": 0.0}}, {"form": "B", "As": {"height_A": 0.55, "neighbours_A": {"Cu": [2.4, 2.47, 2.48, 2.51, 2.53, 2.55, 2.55, 2.56, 2.6, 2.62]}, "next_atom_beyond_those_A": 3.46, "Voronoi_volume_A3": 12.6, "from_the_nearest_Cu_site_A": 0.04, "Bader_charge_e": -0.39}, "Cu_atom_farthest_off_a_site": {"height_A": 0.49, "neighbours_A": {"Cu": [2.22, 2.24, 2.31, 2.31, 2.33, 2.34, 2.41, 2.43]}, "next_atom_beyond_those_A": 2.87, "Voronoi_volume_A3": 10.6, "from_the_nearest_Cu_site_A": 1.85}, "As_to_that_A": 3.46, "host_atoms_well_off_their_sites": 1, "over_the_lowest_form_eV": {"r²SCAN": 0.04}}, {"form": "C", "As": {"height_A": 0.47, "neighbours_A": {"Cu": [2.24, 2.29, 2.29, 2.33, 2.37, 2.38, 2.39, 2.39]}, "next_atom_beyond_those_A": 3.16, "Voronoi_volume_A3": 10.9, "from_the_nearest_Cu_site_A": 1.85, "Bader_charge_e": -0.36}, "over_the_lowest_form_eV": {"r²SCAN": 0.05}}, {"form": "D", "As": {"height_A": 0.58, "neighbours_A": {"Cu": [2.32, 2.33, 2.36, 2.41, 2.5, 2.59, 2.64, 2.68, 2.86, 2.87]}, "next_atom_beyond_those_A": 3.13, "Voronoi_volume_A3": 12.6, "from_the_nearest_Cu_site_A": 0.34, "Bader_charge_e": -0.32}, "Cu_atom_farthest_off_a_site": {"height_A": 0.39, "neighbours_A": {"Cu": [2.26, 2.26, 2.32, 2.35, 2.37, 2.42, 2.46], "As": [2.32]}, "next_atom_beyond_those_A": 2.93, "Voronoi_volume_A3": 10.9, "from_the_nearest_Cu_site_A": 1.82}, "As_to_that_A": 2.32, "host_atoms_well_off_their_sites": 1, "over_the_lowest_form_eV": {"r²SCAN": 0.15}}, {"form": "E", "As": {"height_A": 1.08, "neighbours_A": {"Cu": [2.33, 2.34, 2.38, 2.39, 2.39, 2.51, 2.56, 2.65, 2.66, 3.01]}, "next_atom_beyond_those_A": 3.42, "Voronoi_volume_A3": 12.4, "from_the_nearest_Cu_site_A": 0.95, "Bader_charge_e": -0.33}, "Cu_atom_farthest_off_a_site": {"height_A": 1.36, "neighbours_A": {"As": [2.38], "Cu": [2.39, 2.4, 2.43, 2.47, 2.48, 2.59, 2.71, 2.72, 2.85, 2.87]}, "next_atom_beyond_those_A": 3.38, "Voronoi_volume_A3": 12.4, "from_the_nearest_Cu_site_A": 1.44}, "As_to_that_A": 2.38, "host_atoms_well_off_their_sites": 3, "over_the_lowest_form_eV": {"r²SCAN": 0.28}}, {"form": "F", "As": {"height_A": 0.87, "neighbours_A": {"Cu": [2.29, 2.32, 2.33, 2.37, 2.44, 2.46, 2.53, 2.54, 2.78]}, "next_atom_beyond_those_A": 3.07, "Voronoi_volume_A3": 11.7, "from_the_nearest_Cu_site_A": 1.24, "Bader_charge_e": -0.36}, "Cu_atom_farthest_off_a_site": {"height_A": 0.02, "neighbours_A": {"Cu": [2.33, 2.39, 2.41, 2.41, 2.41, 2.49, 2.63, 2.66, 2.67, 2.7]}, "next_atom_beyond_those_A": 3.05, "Voronoi_volume_A3": 12.1, "from_the_nearest_Cu_site_A": 1.27}, "As_to_that_A": 3.66, "host_atoms_well_off_their_sites": 3, "over_the_lowest_form_eV": {"r²SCAN": 0.37}}], "lowest_form_over_the_lowest_state_of_As_here_eV": {"r²SCAN": 0.94, "PBEsol": 0.96, "RPBE": 0.83}, "main_hops": [{"hop": 1, "between_forms": ["F", "C"], "atoms_that_move_A": [["As", 1.45], ["Cu", 1.29], ["Cu", 1.12], ["Cu", 1.09]], "As_at_the_top": {"height_A": 0.84, "neighbours_A": {"Cu": [2.3, 2.33, 2.33, 2.33, 2.36, 2.4]}, "next_atom_beyond_those_A": 2.67, "Voronoi_volume_A3": 11.8, "Bader_charge_e": -0.35}, "top_over_its_two_ends_eV": {"r²SCAN": [0.04, 0.37]}, "top_over_the_lowest_form_eV": {"r²SCAN": 0.42}}, {"hop": 2, "between_forms": ["F", "E"], "atoms_that_move_A": [["Cu", 1.18]], "Cu_at_the_top": {"height_A": 0.04, "neighbours_A": {"Cu": [2.3, 2.32, 2.34, 2.37, 2.43, 2.5, 2.55, 2.75]}, "next_atom_beyond_those_A": 3.0, "Voronoi_volume_A3": 12.3, "Bader_charge_e": 0.01}, "top_over_its_two_ends_eV": {"r²SCAN": [0.05, 0.14]}, "top_over_the_lowest_form_eV": {"r²SCAN": 0.42}}, {"hop": 3, "between_forms": ["C", "one that isn't listed"], "atoms_that_move_A": [["Cu", 1.9], ["As", 1.85]], "As_at_the_top": {"height_A": 0.07, "neighbours_A": {"Cu": [2.29, 2.33, 2.34, 2.35, 2.43, 2.54, 2.59]}, "next_atom_beyond_those_A": 2.98, "Voronoi_volume_A3": 12.5, "Bader_charge_e": -0.32}, "top_over_the_lowest_form_eV": {"r²SCAN": 0.45}}, {"hop": 4, "between_forms": ["one that isn't listed", "one that isn't listed"], "atoms_that_move_A": [["Cu", 1.75], ["Cu", 1.38], ["Cu", 1.14], ["Cu", 1.0]], "Cu_at_the_top": {"height_A": 0.61, "neighbours_A": {"Cu": [2.25, 2.27, 2.29, 2.31, 2.34, 2.45, 2.48, 2.57, 2.6]}, "next_atom_beyond_those_A": 3.06, "Voronoi_volume_A3": 10.9, "Bader_charge_e": -0.07}, "top_over_the_lowest_form_eV": {"r²SCAN": 0.45}}, {"hop": 5, "between_forms": ["one that isn't listed", "one that isn't listed"], "atoms_that_move_A": [["Cu", 2.25], ["Cu", 2.07]], "Cu_at_the_top": {"height_A": 0.48, "neighbours_A": {"Cu": [2.2, 2.24, 2.4, 2.41, 2.42, 2.47, 2.51, 2.68]}, "next_atom_beyond_those_A": 2.83, "Voronoi_volume_A3": 11.8, "Bader_charge_e": -0.01}, "top_over_the_lowest_form_eV": {"r²SCAN": 0.45}}, {"hop": 6, "between_forms": ["C", "D"], "atoms_that_move_A": [["As", 2.1], ["Cu", 1.95]], "As_at_the_top": {"height_A": 0.48, "neighbours_A": {"Cu": [2.22, 2.24, 2.39, 2.45, 2.46, 2.47, 2.54, 2.72, 2.82, 2.86]}, "next_atom_beyond_those_A": 3.34, "Voronoi_volume_A3": 11.9, "Bader_charge_e": -0.34}, "top_over_its_two_ends_eV": {"r²SCAN": [0.46, 0.36]}, "top_over_the_lowest_form_eV": {"r²SCAN": 0.51}}], "lowest_route_along_[1-10]": {"hops_in_a_repeat": 4, "repeat_A": {"[1-10]": 2.53, "[11-4]": 0.0}, "highest_hop": 2, "migration_barrier_eV": {"r²SCAN": 0.42, "PBEsol": 0.37, "RPBE": 0.33}}, "lowest_route_along_[11-4]": {"hops_in_a_repeat": 14, "repeat_A": {"[1-10]": 0.0, "[11-4]": 7.59}, "highest_hop": 6, "migration_barrier_eV": {"r²SCAN": 0.51, "PBEsol": 0.48, "RPBE": 0.4}}}], "result": {"in the perfect crystal": {"carried_in_r²SCAN_by": "As in place of Cu, with one Cu vacancy", "activation_energy_eV": {"r²SCAN": 1.64, "PBEsol": 1.78, "RPBE": 1.43}}, "along [1-10]": {"carried_in_r²SCAN_by": "As in place of Cu, with one Cu vacancy", "activation_energy_eV": {"r²SCAN": 0.89, "PBEsol": 0.99, "RPBE": 0.75}}, "along [11-4]": {"carried_in_r²SCAN_by": "As in place of Cu, with one Cu vacancy", "activation_energy_eV": {"r²SCAN": 1.17, "PBEsol": 1.1, "RPBE": 0.95}}, "segregation_energy_eV_negative_if_bound": {"r²SCAN": -0.46, "PBEsol": -0.41, "RPBE": -0.34}, "easiest_top_over_the_lowest_state_in_the_perfect_crystal_eV": {"r²SCAN": 0.43, "PBEsol": 0.59, "RPBE": 0.41}, "easiest_direction_less_the_perfect_crystal_eV": {"r²SCAN": -0.75, "PBEsol": -0.78, "RPBE": -0.68}, "agreement": "The methods agree on the sign. In r²SCAN, PBEsol and RPBE the activation energy is lower along the boundary. They span 0.10 eV, or 13% of the largest.", "with_the_segregation_energy_counted": {"about": "That difference plus the segregation energy is the change in the activation energy of the flux of As, while it's dilute and in equilibrium with the perfect crystal. A strongly bound one soon fills its sites, and then gains less.", "easiest_direction_less_the_perfect_crystal_eV": {"r²SCAN": -1.2, "PBEsol": -1.19, "RPBE": -1.02}, "agreement": "The methods agree on the sign. In r²SCAN, PBEsol and RPBE that flux has a lower activation energy along the boundary. They span 0.18 eV, or 15% of the largest."}, "log10_rates": {"about": "The common logarithm of (kT/h) exp(−E/kT), per second, with that activation energy as E. The prefactor is assumed, and entropies and correlation are left out, so it may be off by a few powers of ten.", "at_100_C": {"easiest direction": {"r²SCAN": 0.9, "PBEsol": -0.5, "RPBE": 2.8, "spread": 3.3}, "perfect crystal": {"r²SCAN": -9.3, "PBEsol": -11.2, "RPBE": -6.4, "spread": 4.8}}, "at_400_C": {"easiest direction": {"r²SCAN": 6.5, "PBEsol": 5.7, "RPBE": 7.5, "spread": 1.8}, "perfect crystal": {"r²SCAN": 0.9, "PBEsol": -0.2, "RPBE": 2.4, "spread": 2.6}}}}, "structures": {"of": "As in place of Cu, with one Cu vacancy, at the boundary, relaxed in r²SCAN", "cell_A": [[5.0567, 7.5851, 0.0], [-5.0567, 7.5851, 0.0], [0.0, 0.0, 24.3459]], "boundary_at_z_A": 12.17, "symbols": "Cu Cu Cu Cu Cu Cu Cu Cu Cu Cu Cu Cu Cu Cu Cu Cu Cu Cu Cu Cu Cu Cu Cu Cu Cu Cu Cu Cu Cu Cu Cu Cu Cu Cu Cu Cu Cu Cu Cu Cu Cu Cu Cu Cu Cu Cu Cu Cu Cu Cu Cu Cu Cu Cu Cu Cu Cu Cu Cu Cu Cu Cu Cu Cu Cu Cu Cu Cu Cu Cu Cu Cu Cu Cu Cu Cu Cu Cu Cu Cu Cu Cu Cu Cu Cu Cu Cu Cu Cu Cu Cu Cu Cu Cu Cu Cu Cu Cu Cu Cu Cu Cu Cu Cu Cu Cu Cu Cu Cu Cu Cu Cu Cu Cu Cu Cu Cu Cu Cu Cu Cu Cu Cu Cu Cu Cu Cu Cu Cu Cu Cu Cu Cu Cu Cu Cu Cu Cu Cu Cu Cu Cu Cu Cu Cu Cu Cu Cu Cu Cu Cu Cu Cu Cu Cu Cu Cu Cu As", "lowest_form_A": [[-2.53, 8.45, 0.55], [-1.26, 10.5, 1.05], [-2.53, 12.67, 1.56], [-1.26, 8.88, 22.79], [-2.53, 14.29, 23.3], [-1.26, 12.24, 23.8], [0.0, 0.87, 0.55], [1.26, 2.92, 1.05], [0.0, 5.09, 1.56], [1.26, 1.3, 22.79], [0.0, 6.71, 23.3], [1.26, 4.66, 23.8], [0.0, 8.45, 0.55], [1.26, 10.5, 1.05], [0.0, 12.67, 1.56], [1.26, 8.88, 22.79], [0.0, 14.29, 23.3], [1.26, 12.24, 23.8], [2.53, 8.45, 0.55], [3.79, 10.5, 1.05], [2.53, 12.67, 1.56], [3.79, 8.88, 22.79], [2.53, 14.29, 23.3], [3.79, 12.24, 23.8], [-1.26, 14.73, 2.22], [-2.52, 9.27, 2.87], [-1.26, 11.4, 3.39], [-2.52, 13.5, 4.0], [-1.25, 8.01, 4.63], [-2.52, 10.14, 5.21], [-1.25, 12.25, 5.79], [-2.52, 14.34, 6.41], [-1.25, 8.87, 6.99], [-2.52, 11.0, 7.59], [-1.25, 13.09, 8.21], [-2.51, 15.19, 8.8], [-1.25, 9.72, 9.3], [-2.53, 11.85, 10.06], [-1.24, 13.95, 10.6], [-2.52, 8.5, 11.18], [-2.59, 14.2, 12.7], [-1.32, 12.22, 13.24], [-2.57, 10.03, 13.67], [-1.26, 7.98, 14.38], [-2.56, 13.45, 15.0], [-1.28, 11.33, 15.56], [-2.54, 9.25, 16.12], [-1.28, 14.74, 16.78], [-2.54, 12.6, 17.34], [-1.27, 10.5, 17.94], [-2.54, 8.42, 18.55], [-1.27, 13.9, 19.14], [-2.54, 11.77, 19.71], [-1.27, 9.68, 20.35], [-2.53, 7.6, 20.95], [-1.27, 13.04, 21.48], [-2.53, 10.93, 22.12], [1.27, 7.14, 2.22], [0.01, 1.68, 2.87], [1.27, 3.82, 3.39], [0.01, 5.91, 4.0], [1.27, 0.42, 4.64], [0.01, 2.55, 5.21], [1.27, 4.65, 5.79], [0.02, 6.74, 6.41], [1.28, 1.28, 7.02], [0.02, 3.4, 7.59], [1.29, 5.49, 8.21], [0.02, 7.6, 8.78], [1.27, 2.16, 9.39], [0.04, 4.26, 10.01], [1.28, 6.34, 10.59], [0.08, 0.97, 11.24], [0.01, 6.61, 12.71], [1.14, 4.36, 12.43], [0.0, 2.44, 13.67], [1.25, 0.41, 14.36], [0.01, 5.87, 15.02], [1.25, 3.75, 15.43], [-0.01, 1.65, 16.12], [1.26, 7.15, 16.78], [0.0, 5.02, 17.34], [1.26, 2.92, 17.9], [-0.01, 0.84, 18.56], [1.26, 6.31, 19.14], [-0.0, 4.18, 19.71], [1.26, 2.1, 20.34], [-0.0, 0.01, 20.96], [1.26, 5.46, 21.48], [-0.0, 3.34, 22.12], [1.27, 14.73, 2.23], [0.0, 9.27, 2.86], [1.27, 11.41, 3.39], [0.01, 13.5, 4.0], [1.27, 8.01, 4.62], [0.01, 10.14, 5.19], [1.28, 12.25, 5.78], [0.01, 14.35, 6.42], [1.28, 8.87, 6.98], [0.02, 10.99, 7.57], [1.28, 13.09, 8.2], [0.02, 15.2, 8.83], [1.31, 9.71, 9.32], [0.03, 11.87, 9.97], [1.29, 13.94, 10.62], [0.07, 8.44, 11.17], [1.33, 10.53, 11.63], [-0.03, 14.27, 12.7], [1.26, 12.25, 13.26], [0.03, 10.07, 13.76], [1.26, 7.99, 14.36], [-0.02, 13.46, 15.02], [1.26, 11.34, 15.57], [-0.01, 9.24, 16.16], [1.25, 14.74, 16.78], [-0.01, 12.61, 17.36], [1.26, 10.5, 17.95], [-0.0, 8.42, 18.57], [1.26, 13.9, 19.15], [-0.0, 11.77, 19.72], [1.26, 9.68, 20.36], [-0.0, 7.59, 20.96], [1.26, 13.05, 21.48], [-0.0, 10.93, 22.12], [3.8, 14.73, 2.22], [2.54, 9.27, 2.86], [3.8, 11.4, 3.39], [2.54, 13.5, 4.0], [3.8, 8.01, 4.63], [2.54, 10.14, 5.2], [3.81, 12.24, 5.79], [2.54, 14.34, 6.42], [3.81, 8.86, 7.0], [2.55, 10.99, 7.57], [3.82, 13.08, 8.19], [2.55, 15.19, 8.81], [3.82, 9.73, 9.35], [2.55, 11.85, 9.96], [3.81, 13.91, 10.6], [2.6, 8.48, 11.2], [3.84, 10.57, 11.63], [2.53, 14.26, 12.71], [3.8, 12.22, 13.28], [2.54, 10.06, 13.73], [3.77, 7.98, 14.36], [2.53, 13.48, 15.05], [3.8, 11.33, 15.57], [2.52, 9.24, 16.15], [3.79, 14.74, 16.79], [2.52, 12.62, 17.37], [3.79, 10.5, 17.94], [2.52, 8.42, 18.57], [3.79, 13.9, 19.15], [2.52, 11.77, 19.73], [3.79, 9.68, 20.35], [2.53, 7.59, 20.96], [3.79, 13.04, 21.48], [2.53, 10.93, 22.13], [-1.25, 10.48, 11.64]], "top_of_the_easiest_route_A": [[-2.53, 8.45, 0.55], [-1.26, 10.5, 1.05], [-2.53, 12.67, 1.56], [-1.26, 8.88, 22.79], [-2.53, 14.29, 23.3], [-1.26, 12.24, 23.8], [0.0, 0.87, 0.55], [1.26, 2.92, 1.05], [0.0, 5.09, 1.56], [1.26, 1.3, 22.79], [0.0, 6.71, 23.3], [1.26, 4.66, 23.8], [0.0, 8.45, 0.55], [1.26, 10.5, 1.05], [0.0, 12.67, 1.56], [1.26, 8.88, 22.79], [0.0, 14.29, 23.3], [1.26, 12.24, 23.8], [2.53, 8.45, 0.55], [3.79, 10.5, 1.05], [2.53, 12.67, 1.56], [3.79, 8.88, 22.79], [2.53, 14.29, 23.3], [3.79, 12.24, 23.8], [-1.26, 14.72, 2.21], [-2.52, 9.24, 2.86], [-1.26, 11.38, 3.38], [-2.53, 13.47, 3.98], [-1.26, 7.97, 4.64], [-2.52, 10.09, 5.19], [-1.26, 12.2, 5.76], [-2.53, 14.28, 6.39], [-1.26, 8.8, 7.0], [-2.54, 10.95, 7.53], [-1.26, 13.02, 8.17], [-2.54, 15.09, 8.78], [-1.25, 9.71, 9.24], [-2.53, 11.8, 9.94], [-1.25, 13.86, 10.61], [-2.52, 14.33, 12.73], [-1.26, 12.29, 13.24], [-2.54, 10.15, 13.8], [-1.26, 8.07, 14.38], [-2.52, 13.52, 15.02], [-1.26, 11.41, 15.6], [-2.52, 9.31, 16.17], [-1.26, 14.8, 16.78], [-2.53, 12.67, 17.37], [-1.26, 10.56, 17.96], [-2.53, 8.46, 18.56], [-1.26, 13.94, 19.15], [-2.53, 11.81, 19.73], [-1.26, 9.71, 20.36], [-2.53, 7.62, 20.96], [-1.26, 13.06, 21.48], [-2.53, 10.94, 22.13], [1.26, 7.14, 2.22], [0.0, 1.66, 2.86], [1.27, 3.79, 3.38], [0.0, 5.88, 3.99], [1.27, 0.38, 4.63], [0.01, 2.5, 5.19], [1.26, 4.62, 5.77], [0.0, 6.7, 6.43], [1.28, 1.2, 6.99], [0.0, 3.33, 7.54], [1.25, 5.44, 8.19], [-0.03, 7.52, 8.9], [1.29, 2.04, 9.3], [0.05, 4.09, 9.93], [1.26, 6.24, 10.63], [0.04, 0.82, 11.08], [1.3, 2.8, 11.64], [0.04, 6.86, 12.65], [1.23, 4.72, 13.14], [0.0, 2.56, 13.74], [1.26, 0.5, 14.39], [0.01, 5.96, 14.98], [1.26, 3.83, 15.55], [-0.0, 1.73, 16.16], [1.27, 7.21, 16.78], [0.0, 5.09, 17.34], [1.27, 2.98, 17.94], [0.0, 0.88, 18.56], [1.27, 6.35, 19.15], [0.0, 4.22, 19.72], [1.27, 2.13, 20.35], [0.0, 0.03, 20.96], [1.26, 5.48, 21.48], [0.0, 3.36, 22.12], [1.27, 14.72, 2.22], [0.0, 9.24, 2.86], [1.27, 11.38, 3.38], [0.0, 13.47, 3.98], [1.26, 7.96, 4.63], [0.0, 10.09, 5.19], [1.28, 12.2, 5.77], [0.01, 14.28, 6.39], [1.26, 8.78, 6.99], [0.02, 10.94, 7.53], [1.29, 13.02, 8.19], [0.03, 15.09, 8.78], [1.25, 9.62, 9.3], [0.02, 11.79, 9.94], [1.29, 13.81, 10.63], [-1.25, 8.26, 11.14], [1.25, 10.38, 11.64], [0.0, 14.33, 12.72], [1.31, 12.3, 13.14], [0.02, 10.15, 13.8], [1.28, 8.08, 14.39], [0.01, 13.52, 15.02], [1.27, 11.42, 15.55], [0.0, 9.31, 16.17], [1.27, 14.8, 16.78], [0.01, 12.67, 17.37], [1.27, 10.56, 17.94], [0.0, 8.46, 18.56], [1.27, 13.94, 19.15], [0.0, 11.81, 19.73], [1.26, 9.71, 20.35], [0.0, 7.62, 20.96], [1.27, 13.06, 21.48], [0.0, 10.94, 22.13], [3.79, 14.72, 2.23], [2.53, 9.24, 2.86], [3.79, 11.38, 3.39], [2.53, 13.47, 3.99], [3.8, 7.96, 4.61], [2.53, 10.09, 5.19], [3.8, 12.2, 5.78], [2.54, 14.28, 6.43], [3.8, 8.78, 6.97], [2.54, 10.91, 7.54], [3.8, 12.99, 8.22], [2.57, 15.1, 8.9], [3.8, 9.62, 9.3], [2.5, 11.68, 9.94], [3.8, 13.55, 10.7], [2.52, 8.41, 11.08], [3.8, 10.45, 11.63], [2.51, 14.46, 12.65], [3.8, 12.35, 13.12], [2.54, 10.15, 13.74], [3.8, 8.07, 14.39], [2.53, 13.55, 14.98], [3.8, 11.43, 15.52], [2.54, 9.32, 16.16], [3.8, 14.79, 16.77], [2.53, 12.67, 17.34], [3.8, 10.57, 17.93], [2.53, 8.47, 18.57], [3.8, 13.94, 19.15], [2.53, 11.81, 19.72], [3.79, 9.71, 20.35], [2.53, 7.62, 20.96], [3.79, 13.06, 21.48], [2.53, 10.94, 22.12], [-1.26, 10.54, 11.64]]}, "run_times": ["search for forms and paths on the learned potential PET-MAD, 19 runs (107 to 161 atoms): 2 to 4,017 s each on 8 vCPUs (AMD EPYC).", "search for forms and paths on the learned potential PET-MAD, 2 runs (159 to 161 atoms): 2,175 to 8,557 s each on 16 vCPUs (AMD EPYC).", "r²SCAN relaxations of forms, paths and saddles in the DFT code, 44 runs (159 to 161 atoms): 152 to 1,166 s each on 16 vCPUs (AMD EPYC, Intel Xeon).", "r²SCAN single point, with a search for lower electronic states, in the DFT code, 5 runs (107 to 160 atoms): 34 to 59 s each on one H200.", "PBEsol stresses of the perfect crystal, for its lattice, in the DFT code (1 atoms): 4 s on 16 vCPUs (AMD EPYC).", "PBEsol single point, with a search for lower electronic states, in the DFT code (160 atoms): 24 s on one H200.", "RPBE stresses of the perfect crystal, for its lattice, in the DFT code (1 atoms): 5 s on 16 vCPUs (AMD EPYC).", "RPBE single point, with a search for lower electronic states, in the DFT code (160 atoms): 25 s on one H200.", "r²SCAN single point, with a search for lower electronic states, in the DFT code, 23 runs (108 to 161 atoms): 371 to 2,793 s each on 16 vCPUs (AMD EPYC, Intel Xeon).", "PBEsol single point, with a search for lower electronic states, in the DFT code, 12 runs (159 to 161 atoms): 460 to 1,807 s each on 16 vCPUs (AMD EPYC, Intel Xeon).", "RPBE single point, with a search for lower electronic states, in the DFT code, 12 runs (159 to 161 atoms): 468 to 1,990 s each on 16 vCPUs (AMD EPYC, Intel Xeon).", "r²SCAN relaxations of forms, paths and saddles in the DFT code, 4 runs (107 to 108 atoms): 166 to 436 s each on 8 vCPUs (AMD EPYC, Intel Xeon).", "PBEsol single point, with a search for lower electronic states, in the DFT code, 4 runs (107 to 108 atoms): 311 to 528 s each on 8 vCPUs (AMD EPYC).", "RPBE single point, with a search for lower electronic states, in the DFT code, 4 runs (107 to 108 atoms): 339 to 693 s each on 8 vCPUs (AMD EPYC)."]}